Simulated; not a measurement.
{"material": "Imma BaPbO₃(110) on Pmc2₁ InGaN₂(100) [wurtzite (11-20)]", "family": "junctions of semiconductors and insulators", "design": {"substrate": "InGaN2", "film": "BaPbO3", "fit": 1}, "method": "One abrupt interface between two stoichiometric slabs in vacuum, at 0 K, with the film strained to the substrate. Indices are on the axes of each space group's standard setting. Each crystal was relaxed beforehand in r²SCAN+rVV10 in VASP. The learned potential PET-MAD ranked its faces and endings, and with D3 chose the arrangement, and but for magnetic metals and some other magnets set the film's thinning and inner displacements and each slab's far face, which DFT holds as they are. r²SCAN+rVV10 in our DFT code (PAW, 480 eV, dipole correction) relaxed up to 6 Å on each side of the interface, and the same atoms of each slab alone, for up to three pairs of endings. The values are those of the pair with the highest work of separation less the cost of its two cuts, which is the potential's less what the bare slabs gain in DFT. Band edges are those of the unstrained bulk crystals in HSE06, plus any spin–orbit shift from r²SCAN in VASP, lined up by the atoms' potentials in each slab's middle, and followed to the interface along any field there.", "check_against_measurements": {"summary": "The valence offsets were compared with published measurements on 103 pairs, whatever face was measured, and the conduction offsets on 40, many of them derived from measured gaps. They were 0.91 and 0.93 eV off (root mean square). Half of the valence offsets were within 0.38 eV, but 19 missed by over 1 eV, and the worst by 3.9 eV. Sorted afterwards, those with a face that is said to be made neutral by a partly filled plane, or with a warning of a field, did no better than predicting no change, and those with a gap of over 6 eV were about 1.2 eV off. The work and the dipole are unchecked. About a fifth of the library was added after this comparison: most of its magnets, ordered alloys and semimetals, every crystal of over 24 atoms, and those with Pr, Nd or a noble gas.", "properties": {"valence offset": {"bar": "missed, with a mean error in a change of 0.92 eV, against a bar of 0.35 and 1.76 for predicting no change", "least_change_taken_as_resolved": "0.95 eV"}, "conduction offset": {"bar": "missed, with a mean error in a change of 0.70 eV, against a bar of 0.35 and 1.42 for predicting no change", "least_change_taken_as_resolved": "0.95 eV"}}}, "known_limit": "Our DFT code often warns that a k-mesh, which is shifted off Γ, lacks the crystal's symmetry. For 107 bulk crystals with that warning, the HSE06 gaps were within 0.1 eV of VASP's. Its effect on the slabs is untested.", "warnings": ["Spin–orbit coupling may close or invert BaPbO₃'s gap, which these edges don't allow for, so they may be out by a few tenths of an eV.", "Under this face, InGaN₂'s ordered cell has planes with unlike shares of In and Ga, where a random alloy's are alike. So its bare levels and the values belong to this ordering and ending, and needn't be the alloy's.", "InGaN₂ is a small ordered cell, which stands for a crystal whose mixed atoms are usually disordered. Its gap and band edges may differ from a random one's by a few tenths of an eV.", "Nothing tests how far the two crystals would react in time, or whether this interface could be grown. Other faces, endings or oxygen contents can give very different values."], "caution": "Some of these results are doubtful; see the notes after them.", "substrate": {"formula": "InGaN2", "space_group": "Pmc2_1", "lattice_lengths_A": [3.341, 5.848, 5.45], "face": "(100)", "cells_in_the_ending": 1, "outer_planes_before_relaxing": "Ga₂N₂, In₂N₂ at 1.7 Å", "on_the_relaxed_bare_face": "each element's outermost atom lies at a depth of 0.0 Å for N, 0.3 Å for Ga and 1.6 Å for In", "hse06_gap_eV": 1.59, "r2scan_rvv10_gap_without_spin_orbit_coupling_eV": 0.82, "spin_orbit_coupling_included": true, "bare_ionisation_energy_eV": 6.71, "bare_electron_affinity_eV": 5.11}, "film": {"formula": "BaPbO3", "space_group": "Imma", "lattice_lengths_A": [6.028, 8.507, 6.11], "face": "(110)", "cells_in_the_ending": 2, "outer_planes_before_relaxing": "BaO₃, Pb₂ at 1.2 Å, Ba₂O₄ at 2.4 Å, O₂ at 2.6 Å", "on_the_relaxed_bare_face": "each element's outermost atom lies at a depth of 0.0 Å for O, 0.4 Å for Ba and 1.6 Å for Pb", "note": "The lattice lengths are the unstrained crystal's, and the bare levels the strained film's.", "hse06_gap_eV": 0.52, "r2scan_rvv10_gap_without_spin_orbit_coupling_eV": 0.3, "spin_orbit_coupling_included": true, "bare_ionisation_energy_eV": 6.75, "bare_electron_affinity_eV": 6.23}, "fit": "2 cells of BaPbO₃(110) on 2 of InGaN₂(100), with [001] along [010], in 63.7 Å² and 202 atoms; the film is strained by +4.5% and −4.3% in the plane and +0.0% along its normal", "values": {"valence_offset_eV": -0.42, "conduction_offset_eV": -1.5, "work_of_separation_J_per_m2": 1.66, "shortest_distance_across_A": 1.86, "interface_dipole_eV": -0.39, "alignment": "staggered (type II), with the lower conduction edge in BaPbO₃ and the higher valence edge in InGaN₂"}, "standard_errors": {"valence_offset_eV": 0.2, "conduction_offset_eV": 0.2, "interface_dipole_eV": 0.2}, "definitions": {"valence_offset_eV": "The film's valence edge less the substrate's.", "conduction_offset_eV": "The film's conduction edge less the substrate's.", "work_of_separation_J_per_m2": "The energy to part the interface into two relaxed slabs, with the film still strained.", "shortest_distance_across_A": "The shortest distance between an atom of the substrate and one of the film.", "interface_dipole_eV": "How far joining raises the film's levels against the substrate's, from where a common vacuum level puts them.", "standard_errors": "Rough allowances for tied endings, a field in a slab, charge in r²SCAN's bands or a semimetal's gap on the k-mesh. They aren't statistical, and leave out the method's own error."}, "search": ["the learned potential PET-MAD, with D3's dispersion, relaxed 32 placings of 2 pairs of endings, and has a work of separation of 1.66 J/m² for this one", "InGaN₂ ends, before relaxing and in one cell of its face, in Ga₂N₂, In₂N₂ at 1.7 Å", "BaPbO₃(110) is made neutral by a partly filled outer plane, and ends, before relaxing and in 2 cells of its face, in BaO₃, Pb₂ at 1.2 Å, Ba₂O₄ at 2.4 Å, O₂ at 2.6 Å", "InGaN₂'s indices are on its ordered cell's axes, and its (100) is the (11-20) face of its parent wurtzite"], "other_endings": ["in the same DFT with InGaN₂ ending in In₂N₂, Ga₂N₂ at 1.7 Å, which ranks 0.19 J/m² behind: valence offset −0.59 eV, conduction offset −1.67 eV, dipole +0.62 eV and work of separation 1.47 J/m², with a bare ionisation energy of 5.53 eV for InGaN₂ and O–In nearest across (its joined cell's furthest atom, of O, moved 2.33 Å; less sure, for charge in r²SCAN's own bands, a rearranged joined cell and a rearranged bare slab)"], "bonding": "shortest distance across 1.86 Å (O–Ga, the film's atom first); contacts within 1.17 times their covalent radii and 0.7 Å of both atoms' shortest: O–Ga 4.7 per nm² at 1.86–1.89 Å, Pb–N 1.6 per nm² at 2.35 Å, Ba–N 1.6 per nm² at 2.49 Å", "structure": {"cell_A": [[0.0, 5.848, 0.0], [-10.899, 0.0, 0.0], [0.0, 0.0, 60.48]], "symbols": "In In N N Ga Ga N N In In N N Ga Ga N N In In N N Ga Ga N N In In N N Ga Ga N N In In N N Ga Ga N N In In N N Ga Ga N N In In N N Ga Ga N N In In N N Ga Ga N N In In N N Ga Ga N N In In N N Ga Ga N N In In N N Ga Ga N N In In N N Ga Ga N N In In N N Ga Ga N N In In N N Ga Ga N N Ba O O O Pb Pb O O Ba O Ba O O O Pb Pb O O Ba O Ba O O O Pb Pb O O Ba O Ba O O O Pb Pb O O Ba O Ba O O O Pb Pb O O Ba O Ba O O O Pb Pb O O Ba O Ba O O O Pb Pb O O Ba O Ba O O O Pb Pb O O Ba O Ba O O O Pb Pb O O O Ba", "substrate_atoms": 112, "positions_from_the_learned_potential_A": [[-5.34, 4.96, 7.57], [-2.61, 0.89, 7.58], [-3.28, 4.76, 7.47], [-0.56, 1.09, 7.47], [-2.72, 3.87, 9.08], [-5.45, 1.98, 9.08], [-0.78, 3.75, 9.08], [-3.5, 2.1, 9.08], [-5.45, 4.83, 10.78], [-2.72, 1.01, 10.78], [-3.27, 4.77, 10.78], [-0.55, 1.08, 10.78], [-2.72, 3.86, 12.44], [-5.44, 1.99, 12.44], [-0.77, 3.76, 12.44], [-3.5, 2.09, 12.44], [-5.45, 4.84, 14.12], [-2.72, 1.01, 14.12], [-3.28, 4.77, 14.12], [-0.55, 1.08, 14.12], [-2.72, 3.86, 15.79], [-5.44, 1.99, 15.79], [-0.77, 3.76, 15.79], [-3.5, 2.09, 15.79], [-5.45, 4.84, 17.46], [-2.72, 1.01, 17.46], [-3.28, 4.77, 17.46], [-0.55, 1.08, 17.46], [-2.72, 3.86, 19.13], [-5.44, 1.99, 19.13], [-0.77, 3.76, 19.13], [-3.5, 2.09, 19.13], [-5.45, 4.84, 20.8], [-2.72, 1.01, 20.8], [-3.28, 4.77, 20.8], [-0.55, 1.08, 20.8], [-2.72, 3.86, 22.47], [-5.44, 1.99, 22.47], [-0.77, 3.76, 22.47], [-3.5, 2.09, 22.47], [-5.45, 4.84, 24.14], [-2.72, 1.01, 24.14], [-3.28, 4.77, 24.14], [-0.55, 1.08, 24.14], [-2.71, 3.85, 25.8], [-5.42, 1.99, 25.82], [-0.77, 3.79, 25.83], [-3.49, 2.06, 25.84], [-5.51, 4.79, 27.65], [-2.8, 0.96, 27.6], [-3.35, 4.74, 27.48], [-0.67, 1.03, 27.29], [-2.65, 3.64, 28.9], [-5.42, 1.9, 29.25], [-0.85, 3.74, 29.18], [-3.49, 2.04, 29.37], [-10.79, 4.96, 7.57], [-8.06, 0.89, 7.58], [-8.73, 4.76, 7.47], [-6.01, 1.09, 7.47], [-8.17, 3.87, 9.08], [-10.9, 1.98, 9.08], [-6.23, 3.75, 9.08], [-8.95, 2.1, 9.08], [-10.9, 4.83, 10.78], [-8.17, 1.01, 10.78], [-8.72, 4.77, 10.78], [-6.0, 1.08, 10.78], [-8.17, 3.86, 12.44], [-10.89, 1.99, 12.44], [-6.22, 3.76, 12.44], [-8.95, 2.09, 12.44], [-10.9, 4.84, 14.12], [-8.17, 1.01, 14.12], [-8.73, 4.77, 14.12], [-6.0, 1.08, 14.12], [-8.17, 3.86, 15.79], [-10.89, 1.99, 15.79], [-6.22, 3.76, 15.79], [-8.95, 2.09, 15.79], [-10.9, 4.84, 17.46], [-8.17, 1.01, 17.46], [-8.73, 4.77, 17.46], [-6.0, 1.08, 17.46], [-8.17, 3.86, 19.13], [-10.89, 1.99, 19.13], [-6.22, 3.76, 19.13], [-8.95, 2.09, 19.13], [-10.9, 4.84, 20.8], [-8.17, 1.01, 20.8], [-8.73, 4.77, 20.8], [-6.0, 1.08, 20.8], [-8.17, 3.86, 22.47], [-10.89, 1.99, 22.47], [-6.22, 3.76, 22.47], [-8.95, 2.09, 22.47], [-10.9, 4.84, 24.14], [-8.17, 1.01, 24.14], [-8.73, 4.77, 24.14], [-6.0, 1.08, 24.14], [-8.17, 3.87, 25.78], [-0.01, 2.01, 25.76], [-6.22, 3.77, 25.86], [-8.96, 2.12, 25.73], [-0.02, 4.87, 27.59], [-8.11, 1.05, 27.4], [-8.73, 4.88, 27.36], [-5.95, 1.06, 27.49], [-8.23, 3.89, 28.94], [-0.07, 2.06, 28.8], [-6.3, 3.66, 29.33], [-9.11, 2.26, 28.73], [-3.12, 4.48, 52.64], [-3.3, 1.8, 52.54], [-5.56, 5.44, 52.25], [-0.47, 4.38, 53.01], [-10.41, 4.54, 51.3], [-5.02, 1.44, 51.45], [-4.0, 3.26, 50.35], [-9.11, 5.53, 50.03], [-6.57, 4.57, 50.02], [-1.39, 4.86, 50.25], [-1.63, 1.69, 50.17], [-6.73, 1.92, 50.2], [-4.08, 0.42, 49.8], [-10.01, 2.71, 50.28], [-3.18, 4.57, 48.91], [-8.63, 1.6, 49.03], [-1.99, 3.09, 47.88], [-7.39, 0.36, 47.74], [-10.44, 4.5, 47.65], [-5.0, 4.27, 47.66], [-4.96, 1.61, 47.62], [-10.39, 1.31, 47.71], [-2.45, 0.13, 47.52], [-8.02, 3.25, 47.76], [-6.8, 4.55, 46.46], [-1.35, 1.62, 46.46], [-0.12, 2.99, 45.33], [-5.57, 0.07, 45.33], [-3.17, 4.6, 45.24], [-8.61, 4.88, 45.24], [-8.62, 1.67, 45.24], [-3.16, 1.95, 45.24], [-0.76, 0.07, 45.14], [-6.21, 2.99, 45.14], [-10.43, 4.55, 44.0], [-4.98, 1.62, 44.0], [-9.2, 3.17, 42.87], [-3.75, 0.25, 42.87], [-6.79, 4.5, 42.78], [-1.33, 4.22, 42.77], [-1.34, 1.57, 42.78], [-6.78, 1.29, 42.77], [-9.83, 0.25, 42.68], [-4.38, 3.18, 42.68], [-3.16, 4.55, 41.54], [-8.6, 1.62, 41.54], [-7.38, 2.99, 40.41], [-1.93, 0.07, 40.41], [-10.42, 4.6, 40.32], [-4.97, 4.88, 40.32], [-4.97, 1.67, 40.32], [-10.42, 1.95, 40.32], [-8.01, 0.07, 40.22], [-2.56, 2.99, 40.22], [-6.79, 4.55, 39.08], [-1.34, 1.62, 39.08], [-5.56, 3.17, 37.95], [-0.11, 0.25, 37.95], [-3.15, 4.5, 37.86], [-8.59, 4.22, 37.85], [-8.6, 1.57, 37.86], [-3.14, 1.29, 37.85], [-6.18, 0.25, 37.76], [-0.73, 3.18, 37.76], [-10.41, 4.55, 36.62], [-4.96, 1.62, 36.62], [-3.78, 2.92, 35.24], [-9.25, 5.83, 35.36], [-6.78, 4.57, 35.37], [-1.29, 4.8, 35.23], [-1.34, 1.66, 35.41], [-6.77, 1.87, 35.43], [-4.36, 5.82, 35.36], [-9.8, 2.94, 35.38], [-3.14, 4.59, 34.03], [-8.58, 1.63, 34.24], [-1.88, 3.57, 32.55], [-7.51, 0.09, 33.06], [-10.27, 4.53, 32.99], [-5.01, 4.32, 32.82], [-5.17, 1.62, 33.09], [-10.56, 1.51, 32.97], [-2.69, 0.65, 33.05], [-7.78, 3.11, 32.93], [-6.6, 4.67, 31.45], [-1.53, 1.71, 31.7], [-0.41, 0.85, 30.22], [-6.08, 0.85, 30.63], [-8.62, 4.65, 30.6], [-8.71, 1.44, 31.06]], "relaxed_positions_A": [[-5.34, 4.96, 7.57], [-2.61, 0.89, 7.58], [-3.28, 4.76, 7.47], [-0.56, 1.09, 7.47], [-2.72, 3.87, 9.08], [-5.45, 1.98, 9.08], [-0.78, 3.75, 9.08], [-3.5, 2.1, 9.08], [-5.45, 4.83, 10.78], [-2.72, 1.01, 10.78], [-3.27, 4.77, 10.78], [-0.55, 1.08, 10.78], [-2.72, 3.86, 12.44], [-5.44, 1.99, 12.44], [-0.77, 3.76, 12.44], [-3.5, 2.09, 12.44], [-5.45, 4.84, 14.12], [-2.72, 1.01, 14.12], [-3.28, 4.77, 14.12], [-0.55, 1.08, 14.12], [-2.72, 3.86, 15.79], [-5.44, 1.99, 15.79], [-0.77, 3.76, 15.79], [-3.5, 2.09, 15.79], [-5.45, 4.84, 17.46], [-2.72, 1.01, 17.46], [-3.28, 4.77, 17.46], [-0.55, 1.08, 17.46], [-2.72, 3.86, 19.13], [-5.44, 1.99, 19.13], [-0.77, 3.76, 19.13], [-3.5, 2.09, 19.13], [-5.45, 4.84, 20.8], [-2.72, 1.01, 20.8], [-3.28, 4.77, 20.8], [-0.55, 1.08, 20.8], [-2.72, 3.86, 22.47], [-5.44, 1.99, 22.47], [-0.77, 3.76, 22.47], [-3.5, 2.09, 22.47], [-5.45, 4.84, 24.14], [-2.72, 1.01, 24.14], [-3.28, 4.77, 24.14], [-0.55, 1.08, 24.14], [-2.71, 3.85, 25.79], [-5.42, 1.98, 25.82], [-0.77, 3.79, 25.84], [-3.48, 2.06, 25.85], [-5.5, 4.78, 27.65], [-2.8, 0.96, 27.6], [-3.35, 4.73, 27.48], [-0.67, 1.02, 27.28], [-2.65, 3.64, 28.89], [-5.41, 1.89, 29.25], [-0.84, 3.72, 29.19], [-3.48, 2.03, 29.4], [-10.79, 4.96, 7.57], [-8.06, 0.89, 7.58], [-8.73, 4.76, 7.47], [-6.01, 1.09, 7.47], [-8.17, 3.87, 9.08], [-10.9, 1.98, 9.08], [-6.23, 3.75, 9.08], [-8.95, 2.1, 9.08], [-10.9, 4.83, 10.78], [-8.17, 1.01, 10.78], [-8.72, 4.77, 10.78], [-6.0, 1.08, 10.78], [-8.17, 3.86, 12.44], [-10.89, 1.99, 12.44], [-6.22, 3.76, 12.44], [-8.95, 2.09, 12.44], [-10.9, 4.84, 14.12], [-8.17, 1.01, 14.12], [-8.73, 4.77, 14.12], [-6.0, 1.08, 14.12], [-8.17, 3.86, 15.79], [-10.89, 1.99, 15.79], [-6.22, 3.76, 15.79], [-8.95, 2.09, 15.79], [-10.9, 4.84, 17.46], [-8.17, 1.01, 17.46], [-8.73, 4.77, 17.46], [-6.0, 1.08, 17.46], [-8.17, 3.86, 19.13], [-10.89, 1.99, 19.13], [-6.22, 3.76, 19.13], [-8.95, 2.09, 19.13], [-10.9, 4.84, 20.8], [-8.17, 1.01, 20.8], [-8.73, 4.77, 20.8], [-6.0, 1.08, 20.8], [-8.17, 3.86, 22.47], [-10.89, 1.99, 22.47], [-6.22, 3.76, 22.47], [-8.95, 2.09, 22.47], [-10.9, 4.84, 24.14], [-8.17, 1.01, 24.14], [-8.73, 4.77, 24.14], [-6.0, 1.08, 24.14], [-8.17, 3.87, 25.77], [-0.01, 2.01, 25.75], [-6.21, 3.77, 25.87], [-8.96, 2.12, 25.74], [-0.02, 4.86, 27.6], [-8.1, 1.05, 27.39], [-8.73, 4.87, 27.36], [-5.94, 1.06, 27.5], [-8.22, 3.9, 28.94], [-0.07, 2.04, 28.79], [-6.3, 3.65, 29.35], [-9.1, 2.27, 28.71], [-3.13, 4.5, 52.59], [-3.31, 1.82, 52.5], [-5.57, 5.46, 52.21], [-0.48, 4.41, 52.97], [-10.42, 4.56, 51.25], [-5.03, 1.46, 51.41], [-4.01, 3.28, 50.31], [-9.12, 5.56, 49.99], [-6.58, 4.59, 49.98], [-1.4, 4.88, 50.21], [-1.64, 1.72, 50.13], [-6.74, 1.94, 50.16], [-4.09, 0.44, 49.76], [-10.02, 2.74, 50.24], [-3.19, 4.59, 48.87], [-8.64, 1.63, 48.99], [-2.0, 3.11, 47.84], [-7.4, 0.38, 47.7], [-10.45, 4.52, 47.61], [-5.01, 4.29, 47.62], [-4.97, 1.63, 47.58], [-10.4, 1.33, 47.67], [-2.46, 0.16, 47.48], [-8.03, 3.27, 47.72], [-6.81, 4.57, 46.42], [-1.36, 1.65, 46.42], [-0.14, 3.02, 45.29], [-5.58, 0.1, 45.29], [-3.18, 4.62, 45.2], [-8.62, 4.9, 45.19], [-8.63, 1.7, 45.2], [-3.17, 1.98, 45.19], [-0.77, 0.1, 45.09], [-6.22, 3.02, 45.09], [-10.44, 4.57, 43.96], [-4.99, 1.65, 43.96], [-9.21, 3.2, 42.83], [-3.76, 0.28, 42.83], [-6.8, 4.52, 42.73], [-1.34, 4.24, 42.72], [-1.35, 1.6, 42.73], [-6.79, 1.32, 42.72], [-9.84, 0.28, 42.64], [-4.39, 3.2, 42.64], [-3.17, 4.57, 41.5], [-8.62, 1.65, 41.5], [-7.39, 3.02, 40.37], [-1.94, 0.1, 40.37], [-10.43, 4.62, 40.28], [-4.98, 4.9, 40.27], [-4.98, 1.7, 40.28], [-10.43, 1.98, 40.27], [-8.02, 0.1, 40.17], [-2.57, 3.02, 40.17], [-6.8, 4.57, 39.04], [-1.35, 1.65, 39.04], [-5.57, 3.2, 37.91], [-0.12, 0.28, 37.91], [-3.16, 4.52, 37.81], [-8.6, 4.24, 37.8], [-8.61, 1.6, 37.81], [-3.15, 1.32, 37.8], [-6.19, 0.28, 37.72], [-0.74, 3.2, 37.72], [-10.42, 4.57, 36.58], [-4.97, 1.65, 36.58], [-3.79, 2.96, 35.24], [-9.26, 5.88, 35.36], [-6.79, 4.59, 35.33], [-1.3, 4.82, 35.23], [-1.34, 1.69, 35.36], [-6.79, 1.89, 35.4], [-4.36, 5.86, 35.32], [-9.79, 2.98, 35.33], [-3.14, 4.62, 34.0], [-8.59, 1.65, 34.2], [-1.88, 3.55, 32.59], [-7.53, 0.11, 33.04], [-10.27, 4.55, 32.95], [-5.02, 4.34, 32.83], [-5.16, 1.64, 33.06], [-10.54, 1.53, 32.94], [-2.67, 0.65, 33.03], [-7.75, 3.13, 32.89], [-6.6, 4.66, 31.44], [-1.54, 1.73, 31.64], [-0.39, 0.83, 30.2], [-6.08, 0.83, 30.62], [-8.63, 4.66, 30.59], [-8.69, 1.46, 31.02]], "largest_force_eV_per_A": 0.015}, "notes_on_the_results": {"warnings": ["BaPbO₃'s bare levels, and so the dipole, are those of its partly filled plane, and may be far from a real surface's. So may the line-up, where the crystals hardly bond.", "In r²SCAN's narrower gaps the two crystals' bands overlap, so charge that passes between them may make the offsets too small.", "The joined cell has rearranged, moving an atom of O in BaPbO₃ by 2.2 Å, and another search could end elsewhere.", "Alone, the slab of BaPbO₃ has rearranged, moving an atom of O by 1.3 Å. Its bare levels are that slab's, and the work is measured against it."]}, "run_times": ["structure search with the learned potential PET-MAD and D3 (202 atoms): 860 s on 16 vCPUs (AMD EPYC).", "r²SCAN+rVV10 potentials and edges of a bulk crystal in our DFT code, 2 runs (8 to 10 atoms): 4 to 17 s each on 16 vCPUs (AMD EPYC).", "HSE06 band edges of a bulk crystal in our DFT code, 2 runs (8 to 10 atoms): 14 to 22 s each on 16 vCPUs (AMD EPYC, Intel Xeon).", "r²SCAN+rVV10 relaxation of a slab in our DFT code, 5 runs (90 to 202 atoms): 140 to 1,794 s each on 16 vCPUs (Intel Xeon).", "r²SCAN+rVV10 single point of a slab in our DFT code, 5 runs (90 to 202 atoms): 68 to 688 s each on 16 vCPUs (Intel Xeon)."]}